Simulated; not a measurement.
{"formula": "InHfF5", "space_group": "P2_1/c", "property": "orbital make-up of the electronic states", "method": {"name": "r²SCAN, with Löwdin's projections of the states", "program": "our DFT code", "known_error": "In our tests on 61 crystals, our DFT code and VASP agreed within 0.05 eV on a centre and 1 point on a share nine times in ten, but another choice of orbitals often changes a share by 10 to 60% of itself, and typically moves a centre by 0.1 eV, or by 0.3 for an early metal's d and 0.7 for a metal's p."}, "notes": ["Our DFT code projects the states on free atoms' orbitals, made orthogonal by Löwdin's method, and our own script averages over energy, so counts and shares are approximate.", "A shell's centre is the mean energy of the middle 80% of its filled states, over all its element's atoms, and its marks are the means around their 10% and 90% points. Its count includes its share of the bonds, so a formally empty shell has one too.", "What a shell has below the lowest energy that is counted, as in the 2s bands of N, O and F, is left out, so its count can be short.", "Energies are from the valence-band top, and states are counted down to −12 eV, or −17 for In 5s. A shell may have gaps between its marks, so its centre is a mean and needn't be a level. Weight in a distant band can pull a mark far out, and the centre too.", "The shares of the highest filled and the lowest empty state are means over any states that are degenerate with them. Those within 0.3 eV can differ, since a flatter band nearby can outweigh that state.", "The rest of the states lies in shells that aren't named, such as most elements' outer s, or in no orbital, as between the atoms. Most metals' empty p shells aren't projected on, so their neighbours' counts and shares take in part of that weight.", "These states are calculated without spin–orbit coupling, which would split Hf 5d and In 5p.", "The remaining notes are on the crystal's structure and ground state.", "The gap of a halide in r²SCAN is typically 25 to 35% too narrow, by our tests."], "structure": {"cell": {"a": 7.434, "b": 7.894, "c": 7.834, "beta": 114.32}, "sites": [["In", "4e", 0.0187, 0.0992, 0.2963], ["Hf", "4e", 0.4856, 0.6635, 0.6608], ["F", "4e", 0.1942, 0.7077, 0.5872], ["F", "4e", 0.2308, 0.2218, 0.6763], ["F", "4e", 0.3271, 0.0128, 0.9391], ["F", "4e", 0.4705, 0.7124, 0.9249], ["F", "4e", 0.4801, 0.5626, 0.2023]], "relaxed_in": "r²SCAN", "starting_structure": "a guess, made by putting other elements into another crystal's structure, and relaxing or resizing it with learned potentials"}, "values": {"filled_shells": {"In 5s": {"electrons_per_atom": 1.8, "centre_eV": -1.18, "lower_mark_eV": -5.1, "upper_mark_eV": -0.1}, "In 5p": {"electrons_per_atom": 0.5, "centre_eV": -3.63, "lower_mark_eV": -5.7, "upper_mark_eV": -0.5}, "Hf 5d": {"electrons_per_atom": 1.4, "centre_eV": -5.71, "lower_mark_eV": -6.7, "upper_mark_eV": -4.1}, "F 2p": {"electrons_per_atom": 5.6, "centre_eV": -4.39, "lower_mark_eV": -6.2, "upper_mark_eV": -3.1}}, "shares_within_0.3_eV_of_the_valence_band_top_percent": {"In 5s": 76, "F 2p": 18, "In 5p": 4, "Hf 5d": 1, "the rest": 1}, "shares_within_0.3_eV_of_the_conduction_band_bottom_percent": {"In 5p": 83, "F 2p": 5, "Hf 5d": 3, "In 5s": 1, "the rest": 8}, "shares_of_the_highest_filled_state_percent": {"In 5s": 81, "F 2p": 14, "In 5p": 3, "Hf 5d": 1, "the rest": 1}, "shares_of_the_lowest_empty_state_percent": {"In 5p": 84, "F 2p": 5, "Hf 5d": 4, "the rest": 7}}, "ground_state": {"method": "r²SCAN", "program": "our DFT code", "energy_above_hull_meV_per_atom": 7, "magnetic_order": "none"}, "run_times": {"this_property": ["Our DFT code, r²SCAN single point with density of states (28 atoms, 4×4×4 k-mesh, 448-point k-mesh for the density of states): 68 s on 16 vCPUs (AMD EPYC)."]}}